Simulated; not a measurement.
{"formula": "Na2ZrBr6", "space_group": "P-31m", "property": "Bader charges", "method": {"name": "r²SCAN+rVV10, with Bader's analysis of the density", "program": "our DFT code", "known_error": "In our tests on over 100 crystals, our DFT code's and VASP's mean charges of an element differed by 0.01 e in the median, and by about 0.3 e at most, in perchlorates, where our DFT code's match a calculation with all the electrons."}, "notes": ["A Bader charge is not an oxidation state: in a salt it's usually smaller, and in an alloy it also counts how the atoms share the space.", "Our own script averages the atoms' charges, and gives any maximum of the density on a bond between two like atoms of a non-metal or metalloid to those atoms.", "The remaining notes are on the crystal's structure and ground state.", "The gap of a halide in r²SCAN+rVV10 is typically 25 to 35% too narrow, by our tests."], "structure": {"cell": {"a": 7.079, "c": 6.291}, "sites": [["Na", "2c", "1/3", "2/3", 0], ["Zr", "1a", 0, 0, 0], ["Br", "6k", 0.3031, 0, 0.2453]], "relaxed_in": "r²SCAN+rVV10", "starting_structure": "a guess, made by putting other elements into another crystal's structure, and relaxing or resizing it with learned potentials"}, "values": {"mean_charges_e": {"Na": 0.87, "Zr": 2.29, "Br": -0.67}, "mean_basin_volumes_Å3": {"Na": 9.3, "Zr": 12.7, "Br": 39.7}}, "ground_state": {"method": "r²SCAN+rVV10", "program": "our DFT code", "energy_above_hull_meV_per_atom": 0, "magnetic_order": "none"}, "run_times": {"this_property": ["Our DFT code, r²SCAN+rVV10 single point with Bader charges (9 atoms, 150 k-points): 10 s on 4 vCPUs (AMD EPYC)."]}}